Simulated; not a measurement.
{"formula": "Pt2P", "space_group": "Cmc2_1", "property": "electric field gradients and quadrupole couplings", "method": {"name": "r²SCAN", "program": "dft", "known_error": "In our tests on 74 crystals, 83 quadrupole couplings of various elements lay typically 10% from the measured ones, and within 25% four times in five, though small ones can be far off."}, "notes": ["The gradients are for atoms at rest. Vzz is the tensor's principal value of largest size. A site's number counts its element's sites in the structure's order.", "Spin–orbit coupling is left out, which can move the gradients at and beside Pt. In our tests it moved some heavy elements' by next to nothing, and Bi's in Bi₂Se₃ by over half."], "caution": "The crystal's structure or ground state is in some doubt; see the notes after the results.", "structure": {"cell": {"a": 3.523, "b": 17.95, "c": 5.838}, "sites": [["Pt", "4a", 0, 0.0382, 0], ["Pt", "4a", 0, 0.1889, 0.4973], ["Pt", "4a", 0, 0.3392, 0.5772], ["Pt", "4a", 0, 0.4172, 0.1413], ["P", "4a", 0, 0.228, 0.8734], ["P", "4a", 0, 0.455, 0.7721]], "relaxed_in": "r²SCAN", "starting_structure": "a guess, made by putting other elements into a known structure and scaling its cell"}, "values": {"sites": {"Pt1": {"Vzz_1e21_V_per_m2": null}, "Pt2": {"Vzz_1e21_V_per_m2": null}, "Pt3": {"Vzz_1e21_V_per_m2": null}, "Pt4": {"Vzz_1e21_V_per_m2": null}, "P1": {"Vzz_1e21_V_per_m2": 1.75, "asymmetry": 0.05, "Vzz_axis": "at 58° to its shortest bond (to Pt)"}, "P2": {"Vzz_1e21_V_per_m2": -2.3, "asymmetry": 0.28, "Vzz_axis": "towards a neighbouring Pt"}}}, "ground_state": {"method": "r²SCAN", "program": "dft", "energy_above_hull_meV_per_atom": 131, "magnetic_order": "none"}, "notes_on_the_results": {"notes": ["In 10²¹ V/m², Vzz comes out as −5.9 (asymmetry 0.67) at Pt1, +12.9 (asymmetry 0.29) at Pt2, −5.14 (asymmetry 0.02) at Pt3 and +4.95 (asymmetry 0.62) at Pt4. That isn't given as a value, since it's what is left of large parts that cancel, on which our codes have disagreed.", "By Löwdin's projections, P1's p orbital along the axis of Vzz holds 1.16 electrons, and the two across it 1.17 each on average; P2's p orbital along the axis of Vzz holds 1.18 electrons, and the two across it 1.18 each on average. These counts move charge from anions to cations, so they compare only between sites with like neighbours, and to about 0.03 electron. In our tests an imbalance of under 0.2 electron followed the gradient poorly.", "The remaining notes are on the crystal's structure and ground state.", "The crystal's relaxation moved far from the starting structure.", "Started from a learned potential's guess instead, DFT relaxes the crystal into another form, with space group Cmc2_1 and 16.18 Å³ per atom, which is 71 meV per atom lower, and which the energy above the hull doesn't count."]}, "run_times": {"this_property": ["r²SCAN single point with electric field gradients (12 atoms, 1,080 k-points): 26 s on 16 vCPUs (AMD EPYC).", "r²SCAN single point with electric field gradients (12 atoms, 480 k-points): 45 s on 4 vCPUs (AMD EPYC).", "r²SCAN single point (12 atoms, 480 k-points): 71 s on 4 vCPUs (AMD EPYC).", "Together these used 15 vCPU-minutes."]}}